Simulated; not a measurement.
{"material": "R-3c In₅Cl₉(01-12) on P-3m1 Sm₂O₂S(01-11)", "family": "junctions of semiconductors and insulators", "design": {"substrate": "Sm2O2S", "film": "In5Cl9", "fit": 1}, "method": "One abrupt interface between two stoichiometric slabs in vacuum, at 0 K, with the film strained to the substrate. Indices are on the axes of each space group's standard setting. Each crystal was relaxed beforehand in r²SCAN+rVV10 in VASP. The learned potential PET-MAD ranked its faces and endings, and with D3 chose the arrangement, and but for magnetic metals and some other magnets set the film's thinning and inner displacements and each slab's far face, which DFT holds as they are. r²SCAN+rVV10 in our DFT code (PAW, 480 eV, dipole correction) relaxed up to 6 Å on each side of the interface, and the same atoms of each slab alone, for up to three pairs of endings. The values are those of the pair with the highest work of separation less the cost of its two cuts, which is the potential's less what the bare slabs gain in DFT. Band edges are those of the unstrained bulk crystals in HSE06, plus any spin–orbit shift from r²SCAN in VASP, lined up by the atoms' potentials in each slab's middle, and followed to the interface along any field there.", "check_against_measurements": {"summary": "The valence offsets were compared with published measurements on 103 pairs, whatever face was measured, and the conduction offsets on 40, many of them derived from measured gaps. They were 0.91 and 0.93 eV off (root mean square). Half of the valence offsets were within 0.38 eV, but 19 missed by over 1 eV, and the worst by 3.9 eV. Sorted afterwards, those with a face that is said to be made neutral by a partly filled plane, or with a warning of a field, did no better than predicting no change, and those with a gap of over 6 eV were about 1.2 eV off. The work and the dipole are unchecked. About a fifth of the library was added after this comparison: most of its magnets, ordered alloys and semimetals, every crystal of over 24 atoms, and those with Pr, Nd or a noble gas.", "properties": {"valence offset": {"bar": "missed, with a mean error in a change of 0.92 eV, against a bar of 0.35 and 1.76 for predicting no change", "least_change_taken_as_resolved": "0.95 eV"}, "conduction offset": {"bar": "missed, with a mean error in a change of 0.70 eV, against a bar of 0.35 and 1.42 for predicting no change", "least_change_taken_as_resolved": "0.95 eV"}}}, "known_limit": "Where our DFT code holds a lanthanide's 4f shell in the core, it uses pslibrary's PAW files with an added f projector. That projector was set by agreement with VASP, so a repeat in VASP isn't wholly independent.", "warnings": ["The 4f electrons of Sm are held in the core, as for a trivalent atom, by pslibrary's PAW files with an added f projector that was set by agreement with VASP.", "Only those faces of In₅Cl₉ that have small cells were tried, so it may have one of lower energy.", "Nothing tests how far the two crystals would react in time, or whether this interface could be grown. Other faces, endings or oxygen contents can give very different values."], "caution": "Some of these results are doubtful; see the notes after them.", "substrate": {"formula": "Sm2O2S", "space_group": "P-3m1", "lattice_lengths_A": [3.892, 3.892, 6.72], "face": "(01-11)", "cells_in_the_ending": 1, "outer_planes_before_relaxing": "O, SmS at 0.8 Å, Sm at 1.0 Å, O at 1.8 Å", "on_the_relaxed_bare_face": "each element's outermost atom lies at a depth of 0.0 Å for O, 0.6 Å for Sm and 0.6 Å for S", "hse06_gap_eV": 3.93, "r2scan_rvv10_gap_without_spin_orbit_coupling_eV": 3.23, "spin_orbit_coupling_included": true, "bare_ionisation_energy_eV": 5.82, "bare_electron_affinity_eV": 1.89}, "film": {"formula": "In5Cl9", "space_group": "R-3c", "lattice_lengths_A": [12.215, 12.215, 17.366], "face": "(01-12)", "cells_in_the_ending": 1, "outer_planes_before_relaxing": "Cl₂, In₂Cl₂ at 1.2 Å, In₂ at 2.1 Å, Cl₄ at 2.4 Å (the cut goes through a plane of Cl₄, and leaves it partly filled, with Cl₂)", "on_the_relaxed_bare_face": "each element's outermost atom lies at a depth of 0.0 Å for Cl and 1.4 Å for In", "note": "The lattice lengths are the unstrained crystal's, and the bare levels the strained film's.", "hse06_gap_eV": 3.68, "r2scan_rvv10_gap_without_spin_orbit_coupling_eV": 3.09, "spin_orbit_coupling_included": true, "bare_ionisation_energy_eV": 7.62, "bare_electron_affinity_eV": 3.94}, "fit": "1 cell of In₅Cl₉(01-12) on 4 of Sm₂O₂S(01-11), with [01-1-1] along [10-1-1], in 117.0 Å² and 204 atoms; the film is strained by +4.3% and +0.7% in the plane and −2.7% along its normal", "values": {"valence_offset_eV": -1.07, "conduction_offset_eV": -1.32, "work_of_separation_J_per_m2": 0.49, "shortest_distance_across_A": 2.1, "interface_dipole_eV": 0.73, "alignment": "staggered (type II), with the lower conduction edge in In₅Cl₉ and the higher valence edge in Sm₂O₂S"}, "standard_errors": {}, "definitions": {"valence_offset_eV": "The film's valence edge less the substrate's.", "conduction_offset_eV": "The film's conduction edge less the substrate's.", "work_of_separation_J_per_m2": "The energy to part the interface into two relaxed slabs, with the film still strained.", "shortest_distance_across_A": "The shortest distance between an atom of the substrate and one of the film.", "interface_dipole_eV": "How far joining raises the film's levels against the substrate's, from where a common vacuum level puts them."}, "search": ["the learned potential PET-MAD, with D3's dispersion, relaxed 32 placings, and has a work of separation of 0.40 J/m² for this one", "Sm₂O₂S ends, before relaxing and in one cell of its face, in O, SmS at 0.8 Å, Sm at 1.0 Å, O at 1.8 Å", "In₅Cl₉ ends, before relaxing and in one cell of its face, in Cl₂, In₂Cl₂ at 1.2 Å, In₂ at 2.1 Å, Cl₄ at 2.4 Å (the cut goes through a plane of Cl₄, and leaves it partly filled, with Cl₂)", "the potential has no spin, and was given Y in place of Sm"], "other_endings": [], "bonding": "shortest distance across 2.10 Å (In–O, the film's atom first); contacts within 1.17 times their covalent radii and 0.7 Å of both atoms' shortest: In–O 0.9 per nm² at 2.10 Å, Cl–Sm 6.0 per nm² at 2.96–3.22 Å, In–Sm 0.9 per nm² at 3.54 Å", "structure": {"cell_A": [[5.838, 7.518, 0.0], [-9.73, 7.518, 0.0], [0.0, 0.0, 50.4]], "symbols": "O Sm S Sm O O Sm S Sm O O Sm S Sm O O Sm S Sm O O Sm S Sm O O Sm S Sm O O Sm S Sm O O Sm S Sm O O Sm S Sm O O Sm S Sm O O Sm S Sm O O Sm S Sm O O Sm S Sm O O Sm S Sm O O Sm S Sm O O Sm S Sm O O Sm S Sm O O Sm S Sm O O Sm S Sm O O Sm S Sm O O Sm S Sm O O Sm S Sm O O Sm S Sm O O Sm S Sm O Cl Cl In In Cl Cl In In Cl Cl Cl Cl In In Cl Cl Cl Cl Cl Cl In In Cl Cl In In Cl Cl Cl Cl In In Cl Cl In In Cl Cl Cl Cl In In Cl Cl Cl Cl Cl Cl In In Cl Cl In In Cl Cl Cl Cl In In Cl Cl In In Cl Cl Cl Cl In In Cl Cl Cl Cl Cl Cl In In Cl Cl In In Cl Cl", "substrate_atoms": 120, "positions_from_the_learned_potential_A": [[-1.95, 10.79, 6.56], [-3.89, 9.81, 7.1], [-1.94, 7.44, 7.1], [-1.95, 12.8, 7.49], [-3.89, 11.84, 8.17], [-3.89, 9.25, 9.26], [-1.95, 8.23, 9.91], [-1.95, 13.53, 10.14], [-3.89, 11.3, 10.31], [-1.94, 10.31, 10.96], [-1.95, 7.77, 12.11], [-7.78, 6.73, 12.84], [-3.89, 12.05, 13.0], [-1.95, 9.86, 13.16], [-3.89, 8.82, 13.89], [-7.78, 6.26, 15.12], [-3.89, 12.73, 15.86], [-1.95, 10.54, 16.01], [-3.89, 8.35, 16.17], [-3.89, 14.82, 16.91], [-3.88, 12.29, 18.05], [-1.93, 11.29, 18.71], [-3.9, 9.08, 18.88], [-3.89, 14.36, 19.09], [-1.93, 13.37, 19.76], [-1.92, 10.76, 20.84], [-3.87, 9.88, 21.5], [-5.76, 7.64, 21.95], [-1.92, 12.76, 21.9], [-3.95, 11.96, 22.26], [-3.89, 3.27, 6.56], [-0.0, 9.81, 7.1], [1.95, 7.44, 7.1], [-3.89, 5.28, 7.49], [-0.0, 11.84, 8.17], [0.0, 9.25, 9.26], [1.95, 8.23, 9.91], [-3.89, 6.01, 10.14], [0.0, 11.3, 10.31], [1.95, 10.31, 10.96], [1.95, 7.77, 12.11], [-3.89, 6.73, 12.84], [-5.84, 4.53, 13.0], [1.95, 9.86, 13.16], [0.0, 8.82, 13.89], [-3.89, 6.26, 15.12], [-5.84, 5.21, 15.86], [-3.89, 3.02, 16.01], [-0.0, 8.35, 16.17], [-5.84, 7.3, 16.91], [-5.83, 4.77, 18.05], [-3.89, 3.76, 18.72], [-0.01, 9.07, 18.91], [-5.82, 6.85, 19.1], [-3.88, 5.83, 19.73], [-3.88, 3.22, 20.85], [0.02, 9.83, 21.66], [-1.99, 7.61, 21.91], [-3.84, 5.27, 21.88], [0.05, 11.92, 22.32], [-5.84, 10.79, 6.56], [-7.79, 9.81, 7.1], [-5.84, 7.44, 7.1], [3.89, 5.28, 7.49], [1.95, 4.32, 8.17], [-7.78, 9.25, 9.26], [-5.84, 8.23, 9.91], [3.89, 6.01, 10.14], [1.95, 3.78, 10.31], [-5.84, 10.31, 10.96], [-5.84, 7.77, 12.11], [3.89, 6.73, 12.84], [1.95, 4.53, 13.0], [-5.84, 9.86, 13.16], [-7.78, 8.82, 13.89], [3.89, 6.26, 15.12], [1.95, 5.21, 15.86], [-5.84, 10.54, 16.01], [-7.78, 8.35, 16.17], [1.95, 7.3, 16.91], [1.94, 4.76, 18.05], [-5.85, 11.29, 18.71], [-7.79, 9.04, 18.89], [1.92, 6.85, 19.11], [3.89, 5.84, 19.72], [-5.87, 10.76, 20.83], [-7.8, 9.86, 21.56], [-0.03, 0.12, 22.01], [3.82, 5.32, 21.87], [1.92, 4.37, 22.37], [-0.0, 3.27, 6.56], [-1.95, 2.3, 7.1], [-3.89, 14.96, 7.1], [-0.0, 5.28, 7.49], [-1.95, 4.32, 8.17], [-1.94, 1.73, 9.26], [-0.0, 0.71, 9.91], [-0.0, 6.01, 10.14], [-1.94, 3.78, 10.31], [0.0, 2.79, 10.96], [-0.0, 0.25, 12.11], [0.0, 6.73, 12.84], [-1.95, 4.53, 13.0], [-0.0, 2.34, 13.16], [3.89, 8.82, 13.89], [-0.0, 6.26, 15.12], [-1.95, 5.21, 15.86], [-0.0, 3.02, 16.01], [3.89, 8.35, 16.17], [-1.95, 7.3, 16.91], [-1.95, 4.76, 18.05], [-0.01, 3.77, 18.73], [-1.93, 1.55, 18.89], [-1.93, 6.85, 19.11], [-0.02, 5.83, 19.76], [-0.02, 3.23, 20.87], [-1.97, 2.3, 21.56], [1.97, 7.61, 21.84], [-0.03, 5.3, 21.98], [-1.95, 4.29, 22.44], [-3.65, 14.79, 43.84], [-3.73, 8.84, 43.84], [-6.9, 9.04, 42.46], [-2.66, 11.79, 42.45], [2.44, 8.24, 42.59], [-1.88, 5.57, 42.59], [-3.08, 7.55, 41.91], [4.65, 7.58, 41.91], [-0.88, 8.94, 41.59], [-0.38, 2.54, 41.6], [-5.53, 12.7, 41.47], [-5.28, 6.5, 41.45], [0.78, 6.21, 40.49], [-3.48, 3.45, 40.46], [-3.98, 9.64, 40.42], [-8.65, 7.23, 40.41], [-1.34, 11.78, 39.47], [-7.24, 10.32, 39.48], [3.84, 8.08, 39.38], [-2.37, 6.88, 39.37], [0.26, 1.88, 39.13], [-1.68, 9.39, 39.12], [0.53, 8.74, 38.32], [-0.98, 3.82, 38.32], [-5.75, 7.52, 38.24], [-4.44, 12.54, 38.23], [-4.09, 4.6, 37.27], [2.06, 5.82, 37.29], [-2.99, 9.41, 37.05], [-9.14, 8.19, 37.03], [-1.33, 6.49, 36.09], [3.2, 9.0, 36.09], [-1.78, 12.79, 36.0], [-6.11, 10.19, 36.01], [2.35, 4.58, 35.22], [-5.42, 4.59, 35.24], [-5.08, 13.45, 34.98], [-4.67, 7.12, 35.01], [-0.0, 9.74, 34.84], [0.15, 3.58, 34.85], [-3.4, 10.54, 33.9], [-7.94, 8.01, 33.89], [1.53, 6.71, 33.91], [-3.15, 4.32, 33.89], [-1.62, 1.3, 32.95], [-1.76, 7.45, 32.94], [-6.26, 5.09, 32.81], [-6.67, 11.43, 32.79], [-3.96, 6.45, 32.57], [3.8, 6.45, 32.56], [-3.73, 13.28, 31.8], [-5.24, 8.36, 31.79], [-0.28, 4.54, 31.71], [1.03, 9.56, 31.7], [-8.35, 9.14, 30.74], [-2.2, 10.36, 30.76], [2.48, 6.43, 30.52], [-3.67, 5.22, 30.5], [-5.59, 10.81, 29.63], [-7.15, 5.93, 29.59], [-1.99, 2.42, 29.37], [-0.62, 7.28, 29.53], [-1.95, 9.13, 28.65], [0.19, 1.66, 28.59], [0.55, 10.47, 28.17], [0.8, 4.32, 28.21], [-4.23, 14.34, 28.28], [-4.12, 8.08, 28.35], [2.1, 7.56, 27.53], [-2.47, 5.13, 27.57], [-2.63, 11.25, 27.39], [-7.31, 9.05, 27.43], [-5.86, 5.62, 25.8], [3.56, 4.85, 25.75], [-0.72, 2.17, 26.07], [-1.24, 8.27, 26.32], [1.44, 3.66, 25.79], [-0.47, 10.72, 25.83], [1.41, 9.88, 24.53], [0.05, 5.46, 24.91], [-4.57, 8.12, 24.72], [-3.57, 14.45, 24.8], [-2.17, 10.63, 24.06], [-7.47, 9.41, 24.26]], "relaxed_positions_A": [[-1.95, 10.79, 6.56], [-3.89, 9.81, 7.1], [-1.94, 7.44, 7.1], [-1.95, 12.8, 7.49], [-3.89, 11.84, 8.17], [-3.89, 9.25, 9.26], [-1.95, 8.23, 9.91], [-1.95, 13.53, 10.14], [-3.89, 11.3, 10.31], [-1.94, 10.31, 10.96], [-1.95, 7.77, 12.11], [-7.78, 6.73, 12.84], [-3.89, 12.05, 13.0], [-1.95, 9.86, 13.16], [-3.89, 8.82, 13.89], [-7.78, 6.26, 15.12], [-3.89, 12.73, 15.86], [-1.95, 10.54, 16.01], [-3.89, 8.35, 16.17], [-3.89, 14.82, 16.91], [-3.91, 12.27, 18.13], [-1.94, 11.22, 18.82], [-3.91, 9.05, 19.01], [-3.9, 14.34, 19.19], [-1.95, 13.31, 19.9], [-1.94, 10.69, 21.02], [-3.93, 9.8, 21.74], [-5.79, 7.51, 22.06], [-1.92, 12.76, 22.12], [-3.95, 11.88, 22.52], [-3.89, 3.27, 6.56], [-0.0, 9.81, 7.1], [1.95, 7.44, 7.1], [-3.89, 5.28, 7.49], [0.0, 11.84, 8.17], [0.0, 9.25, 9.26], [1.95, 8.23, 9.91], [-3.89, 6.01, 10.14], [0.0, 11.3, 10.31], [1.95, 10.31, 10.96], [1.95, 7.77, 12.11], [-3.89, 6.73, 12.84], [-5.84, 4.53, 13.0], [1.95, 9.86, 13.16], [0.0, 8.82, 13.89], [-3.89, 6.26, 15.12], [-5.84, 5.21, 15.86], [-3.89, 3.02, 16.01], [0.0, 8.35, 16.17], [-5.84, 7.3, 16.91], [-5.84, 4.75, 18.12], [-3.9, 3.69, 18.82], [-0.02, 9.02, 19.03], [-5.84, 6.83, 19.2], [-3.88, 5.77, 19.88], [-3.9, 3.15, 21.04], [-0.01, 9.72, 21.87], [-2.0, 7.53, 22.18], [-3.9, 5.22, 22.11], [0.02, 11.81, 22.66], [-5.84, 10.79, 6.56], [-7.79, 9.81, 7.1], [-5.84, 7.44, 7.1], [3.89, 5.28, 7.49], [1.95, 4.32, 8.17], [-7.78, 9.25, 9.26], [-5.84, 8.23, 9.91], [3.89, 6.01, 10.14], [1.95, 3.78, 10.31], [-5.84, 10.31, 10.96], [-5.84, 7.77, 12.11], [3.89, 6.73, 12.84], [1.95, 4.53, 13.0], [-5.84, 9.86, 13.16], [-7.78, 8.82, 13.89], [3.89, 6.26, 15.12], [1.95, 5.21, 15.86], [-5.84, 10.54, 16.01], [-7.78, 8.35, 16.17], [1.95, 7.3, 16.91], [1.93, 4.76, 18.14], [-5.87, 11.24, 18.84], [-7.79, 9.01, 19.03], [1.92, 6.84, 19.22], [3.89, 5.81, 19.92], [-5.96, 10.75, 21.08], [-7.77, 9.65, 21.85], [-0.01, 0.06, 22.28], [3.84, 5.31, 22.18], [1.86, 4.18, 23.01], [-0.0, 3.27, 6.56], [-1.95, 2.3, 7.1], [-3.89, 14.96, 7.1], [-0.0, 5.28, 7.49], [-1.95, 4.32, 8.17], [-1.94, 1.73, 9.26], [-0.0, 0.71, 9.91], [-0.0, 6.01, 10.14], [-1.94, 3.78, 10.31], [0.0, 2.79, 10.96], [0.0, 0.25, 12.11], [0.0, 6.73, 12.84], [-1.95, 4.53, 13.0], [0.0, 2.34, 13.16], [3.89, 8.82, 13.89], [0.0, 6.26, 15.12], [-1.95, 5.21, 15.86], [0.0, 3.02, 16.01], [3.89, 8.35, 16.17], [-1.95, 7.3, 16.91], [-1.94, 4.75, 18.12], [-0.0, 3.7, 18.87], [-1.93, 1.51, 19.03], [-1.95, 6.82, 19.19], [-0.03, 5.78, 19.93], [0.04, 3.19, 21.11], [-1.97, 2.19, 21.82], [1.92, 7.5, 22.05], [-0.07, 5.27, 22.21], [-1.97, 4.23, 22.71], [-3.49, 14.75, 43.77], [-3.57, 8.8, 43.78], [-6.74, 8.99, 42.39], [-2.5, 11.75, 42.39], [2.6, 8.2, 42.53], [-1.72, 5.52, 42.52], [-2.92, 7.5, 41.84], [4.81, 7.53, 41.84], [-0.72, 8.89, 41.53], [-0.22, 2.49, 41.53], [-5.38, 12.66, 41.4], [-5.12, 6.45, 41.38], [0.94, 6.16, 40.43], [-3.32, 3.4, 40.4], [-3.82, 9.6, 40.35], [-8.49, 7.19, 40.35], [-1.18, 11.73, 39.41], [-7.09, 10.28, 39.42], [4.0, 8.04, 39.32], [-2.21, 6.84, 39.31], [0.42, 1.84, 39.07], [-1.52, 9.35, 39.06], [0.69, 8.69, 38.26], [-0.82, 3.78, 38.26], [-5.59, 7.47, 38.17], [-4.28, 12.49, 38.17], [-3.93, 4.55, 37.21], [2.22, 5.78, 37.23], [-2.83, 9.36, 36.98], [-8.98, 8.15, 36.97], [-1.17, 6.45, 36.02], [3.36, 8.96, 36.02], [-1.63, 12.75, 35.93], [-5.95, 10.14, 35.94], [2.51, 4.54, 35.16], [-5.26, 4.54, 35.17], [-4.92, 13.4, 34.92], [-4.51, 7.07, 34.94], [0.16, 9.69, 34.78], [0.31, 3.53, 34.79], [-3.24, 10.5, 33.83], [-7.78, 7.96, 33.83], [1.69, 6.66, 33.84], [-2.99, 4.28, 33.82], [-1.46, 1.25, 32.88], [-1.6, 7.4, 32.88], [-6.1, 5.05, 32.75], [-6.51, 11.38, 32.73], [-3.81, 6.4, 32.51], [3.96, 6.4, 32.5], [-3.57, 13.23, 31.73], [-5.08, 8.32, 31.73], [-0.12, 4.49, 31.64], [1.19, 9.51, 31.64], [-8.19, 9.09, 30.68], [-2.04, 10.32, 30.7], [2.64, 6.38, 30.45], [-3.51, 5.17, 30.44], [-5.45, 10.31, 29.49], [-7.17, 5.89, 29.52], [-1.45, 2.73, 29.05], [-0.48, 7.05, 29.5], [-1.59, 9.09, 28.66], [0.64, 1.68, 28.3], [0.75, 10.35, 28.32], [1.78, 4.03, 27.72], [-4.2, 14.41, 28.21], [-3.78, 8.05, 28.31], [2.53, 7.53, 27.51], [-2.37, 5.3, 27.62], [-2.36, 11.24, 27.4], [-6.93, 8.26, 27.61], [-5.46, 5.54, 25.93], [3.78, 5.7, 25.18], [-0.06, 1.98, 25.72], [-0.87, 8.26, 26.36], [1.89, 4.0, 25.1], [-0.23, 10.74, 25.87], [1.65, 9.81, 24.62], [-0.04, 5.5, 25.15], [-3.44, 7.74, 24.74], [-3.03, 14.4, 25.05], [-2.1, 10.42, 24.23], [-6.4, 9.57, 24.58]], "largest_force_eV_per_A": 0.071}, "notes_on_the_results": {"warnings": ["In₅Cl₉'s bare levels, and so the dipole, are those of its partly filled plane, and may be far from a real surface's. So may the line-up, where the crystals hardly bond.", "The joined cell has rearranged, moving an atom of Cl in In₅Cl₉ by 1.7 Å, and another search could end elsewhere."]}, "run_times": ["structure search with the learned potential PET-MAD and D3 (204 atoms): 478 s on 16 vCPUs (AMD EPYC).", "r²SCAN+rVV10 potentials and edges of a bulk crystal in our DFT code, 2 runs (5 to 28 atoms): 7 to 14 s each on 16 vCPUs (AMD EPYC).", "HSE06 band edges of a bulk crystal in our DFT code (5 atoms): 22 s on 16 vCPUs (AMD EPYC).", "HSE06 band edges of a bulk crystal in our DFT code (28 atoms): 26 s on 60 vCPUs (Intel Xeon).", "r²SCAN+rVV10 relaxation of a slab in our DFT code, 4 runs (84 to 204 atoms): 142 to 2,774 s each on 16 vCPUs (AMD EPYC, Intel Xeon).", "r²SCAN+rVV10 single point of a slab in our DFT code, 3 runs (84 to 204 atoms): 31 to 187 s each on 16 vCPUs (AMD EPYC, Intel Xeon)."]}